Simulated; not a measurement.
{"formula": "Pb3GaCl7", "space_group": "C2/m", "property": "orbital make-up of the electronic states", "method": {"name": "r²SCAN+rVV10, with Löwdin's projections of the states", "program": "our DFT code", "known_error": "In our tests on 61 crystals, our DFT code and VASP agreed within 0.05 eV on a centre and 1 point on a share nine times in ten, but another choice of orbitals often changes a share by 10 to 60% of itself, and typically moves a centre by 0.1 eV, or by 0.3 for an early metal's d and 0.7 for a metal's p."}, "notes": ["Our DFT code projects the states on free atoms' orbitals, made orthogonal by Löwdin's method, and our own script averages over energy, so counts and shares are approximate.", "A shell's centre is the mean energy of the middle 80% of its filled states, over all its element's atoms, and its marks are the means around their 10% and 90% points. Its count includes its share of the bonds, so a formally empty shell has one too.", "Energies are from the valence-band top, and states are counted down to −17 eV. A shell may have gaps between its marks, so its centre is a mean and needn't be a level. Weight in a distant band can pull a mark far out, and the centre too.", "The shares of the highest filled and the lowest empty state are means over any states that are degenerate with them. Those within 0.3 eV can differ, since a flatter band nearby can outweigh that state.", "The rest of the states lies in shells that aren't named, such as most elements' outer s, or in no orbital, as between the atoms.", "These states are calculated without spin–orbit coupling, which would split Pb 6p.", "The remaining notes are on the crystal's structure and ground state.", "Without spin–orbit coupling, the gap in r²SCAN+rVV10 of a halide of Tl or Pb is typically about 10% too narrow.", "With spin–orbit coupling a gap in r²SCAN+rVV10 is usually too narrow, so it needn't be nearer the real one than the gap without."], "values": {"filled_shells": {"Ga 4s": {"electrons_per_atom": 2.0, "centre_eV": -2.92, "lower_mark_eV": -4.1, "upper_mark_eV": -0.5}, "Ga 4p": {"electrons_per_atom": 0.7, "centre_eV": null, "lower_mark_eV": null, "upper_mark_eV": -1.2}, "Pb 6s": {"electrons_per_atom": 2.0, "centre_eV": -5.95, "lower_mark_eV": -7.6, "upper_mark_eV": -0.4}, "Pb 6p": {"electrons_per_atom": 1.2, "centre_eV": null, "lower_mark_eV": null, "upper_mark_eV": -1.8}, "Cl 3p": {"electrons_per_atom": 5.5, "centre_eV": -1.84, "lower_mark_eV": -3.6, "upper_mark_eV": -0.6}}, "shares_within_0.3_eV_of_the_valence_band_top_percent": {"Cl 3p": 77, "Pb 6s": 19, "Ga 4s": 2, "Pb 6p": 1, "the rest": 1}, "shares_within_0.3_eV_of_the_conduction_band_bottom_percent": {"Ga 4p": 48, "Pb 6p": 35, "Cl 3p": 7, "the rest": 9}, "shares_of_the_highest_filled_state_percent": {"Cl 3p": 78, "Pb 6s": 21, "the rest": 1}, "shares_of_the_lowest_empty_state_percent": {"Ga 4p": 66, "Pb 6p": 21, "Cl 3p": 4, "Pb 6s": 1, "the rest": 9}}, "structure": {"cell": {"a": 9.003, "b": 10.738, "c": 6.929, "beta": 110.13}, "sites": [["Ga", "2a", 0, 0, 0], ["Pb", "2b", 0, 0.5, 0], ["Pb", "4h", 0, 0.2668, 0.5], ["Cl", "2c", 0, 0, 0.5], ["Cl", "4i", 0.3341, 0, 0.2843], ["Cl", "8j", 0.1735, 0.2875, 0.2164]], "relaxed_in": "r²SCAN+rVV10", "starting_structure": "a guess, made by putting other elements into a known structure and scaling its cell"}, "ground_state": {"method": "r²SCAN+rVV10", "program": "our DFT code", "energy_above_hull_meV_per_atom": 121, "magnetic_order": "none"}, "notes_on_the_results": {"notes": ["Part of Ga 4p lies far down, among the s bands, which pull its lower mark down to −14.3 eV, and can pull its centre too, which comes out at −4.09 eV, so neither is given as a value.", "Part of Pb 6p lies far down, among the s bands, which pull its lower mark down to −14.3 eV, and can pull its centre too, which comes out at −4.51 eV, so neither is given as a value."]}, "run_times": {"this_property": ["Our DFT code, r²SCAN+rVV10 single point with density of states (11 atoms, 4×4×4 k-mesh, 9×9×9 k-mesh for the density of states): 40 s on 16 vCPUs (Intel Xeon)."]}}